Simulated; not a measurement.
{"material": "Fm-3m LaP(100) on F-43m GaSb(100)", "family": "junctions of semiconductors and insulators", "design": {"substrate": "GaSb", "film": "LaP", "fit": 1}, "method": "One abrupt interface between two stoichiometric slabs in vacuum, at 0 K, with the film strained to the substrate. Indices are on the axes of each space group's standard setting. Each crystal was relaxed beforehand in r²SCAN+rVV10 in VASP. The learned potential PET-MAD ranked its faces and endings, and with D3 chose the arrangement, and but for magnetic metals and some other magnets set the film's thinning and inner displacements and each slab's far face, which DFT holds as they are. r²SCAN+rVV10 in our DFT code (PAW, 480 eV, dipole correction) relaxed up to 6 Å on each side of the interface, and the same atoms of each slab alone, for up to three pairs of endings. The values are those of the pair with the highest work of separation less the cost of its two cuts, which is the potential's less what the bare slabs gain in DFT. Band edges are those of the unstrained bulk crystals in HSE06, plus any spin–orbit shift from r²SCAN in VASP, lined up by the atoms' potentials in each slab's middle, and followed to the interface along any field there.", "check_against_measurements": {"summary": "The valence offsets were compared with published measurements on 103 pairs, whatever face was measured, and the conduction offsets on 40, many of them derived from measured gaps. They were 0.91 and 0.93 eV off (root mean square). Half of the valence offsets were within 0.38 eV, but 19 missed by over 1 eV, and the worst by 3.9 eV. Sorted afterwards, those with a face that is said to be made neutral by a partly filled plane, or with a warning of a field, did no better than predicting no change, and those with a gap of over 6 eV were about 1.2 eV off. The work and the dipole are unchecked. About a fifth of the library was added after this comparison: most of its magnets, ordered alloys and semimetals, every crystal of over 24 atoms, and those with Pr, Nd or a noble gas.", "properties": {"valence offset": {"bar": "missed, with a mean error in a change of 0.92 eV, against a bar of 0.35 and 1.76 for predicting no change", "least_change_taken_as_resolved": "0.95 eV"}, "conduction offset": {"bar": "missed, with a mean error in a change of 0.70 eV, against a bar of 0.35 and 1.42 for predicting no change", "least_change_taken_as_resolved": "0.95 eV"}}}, "known_limit": "Our DFT code often warns that a k-mesh, which is shifted off Γ, lacks the crystal's symmetry. For 107 bulk crystals with that warning, the HSE06 gaps were within 0.1 eV of VASP's. Its effect on the slabs is untested.", "warnings": ["Nothing tests how far the two crystals would react in time, or whether this interface could be grown. Other faces, endings or oxygen contents can give very different values."], "caution": "Some of these results are doubtful; see the notes after them.", "substrate": {"formula": "GaSb", "space_group": "F-43m", "lattice_lengths_A": [6.11, 6.11, 6.11], "face": "(100)", "cells_in_the_ending": 2, "outer_planes_before_relaxing": "Ga, Sb₂ at 1.5 Å", "on_the_relaxed_bare_face": "each element's outermost atom lies at a depth of 0.0 Å for Ga and 0.1 Å for Sb", "hse06_gap_eV": 0.61, "r2scan_rvv10_gap_without_spin_orbit_coupling_eV": 0.49, "spin_orbit_coupling_included": true, "bare_ionisation_energy_eV": 4.34, "bare_electron_affinity_eV": 3.72}, "film": {"formula": "LaP", "space_group": "Fm-3m", "lattice_lengths_A": [6.05, 6.05, 6.05], "face": "(100)", "cells_in_the_ending": 1, "outer_planes_before_relaxing": "LaP, LaP at 3.0 Å", "on_the_relaxed_bare_face": "each element's outermost atom lies at a depth of 0.0 Å for P and 0.0 Å for La", "note": "The lattice lengths are the unstrained crystal's, and the bare levels the strained film's.", "hse06_gap_eV": 0.07, "r2scan_rvv10_gap_without_spin_orbit_coupling_eV": 0.05, "spin_orbit_coupling_included": true, "bare_ionisation_energy_eV": 4.08, "bare_electron_affinity_eV": 4.01}, "fit": "2 cells of LaP(100) on 2 of GaSb(100), with [010] along [001], in 37.3 Å² and 64 atoms; the film is strained by +1.0% and +1.0% in the plane and +0.1% along its normal", "values": {"valence_offset_eV": -0.72, "conduction_offset_eV": -1.26, "work_of_separation_J_per_m2": 1.0, "shortest_distance_across_A": 2.39, "interface_dipole_eV": -0.97, "alignment": "a broken gap (type III), with the lower conduction edge in LaP and the higher valence edge in GaSb"}, "standard_errors": {"work_of_separation_J_per_m2": 0.11, "valence_offset_eV": 0.2, "conduction_offset_eV": 0.2, "interface_dipole_eV": 0.36, "shortest_distance_across_A": 0.02}, "definitions": {"valence_offset_eV": "The film's valence edge less the substrate's.", "conduction_offset_eV": "The film's conduction edge less the substrate's.", "work_of_separation_J_per_m2": "The energy to part the interface into two relaxed slabs, with the film still strained.", "shortest_distance_across_A": "The shortest distance between an atom of the substrate and one of the film.", "interface_dipole_eV": "How far joining raises the film's levels against the substrate's, from where a common vacuum level puts them.", "standard_errors": "Rough allowances for tied endings, a field in a slab, charge in r²SCAN's bands or a semimetal's gap on the k-mesh. They aren't statistical, and leave out the method's own error."}, "search": ["the learned potential PET-MAD, with D3's dispersion, relaxed 32 placings of 2 pairs of endings, and has a work of separation of 1.04 J/m² for this one", "GaSb(100) is made neutral by a partly filled outer plane, and ends, before relaxing and in 2 cells of its face, in Ga, Sb₂ at 1.5 Å", "LaP ends, before relaxing and in one cell of its face, in LaP, LaP at 3.0 Å"], "other_endings": ["in the same DFT with GaSb ending in Sb, Ga₂ at 1.5 Å, which ranks 0.02 J/m² behind: valence offset −0.71 eV, conduction offset −1.25 eV, dipole −1.57 eV and work of separation 1.21 J/m², with a bare ionisation energy of 4.94 eV for GaSb and P–Ga nearest across (its joined cell's furthest atom, of Ga, moved 1.28 Å; less sure, for a field in a slab, charge in r²SCAN's own bands, states deep in a bare slab's gap, a rearranged joined cell and the start of a reaction or of mixing)", "another pair of endings ties with the first, in this ranking or in the potential's alone, so its values could have come first"], "bonding": "shortest distance across 2.39 Å (P–Ga, the film's atom first); contacts within 1.17 times their covalent radii and 0.7 Å of both atoms' shortest: P–Ga 2.7 per nm² at 2.39 Å, La–Sb 5.4 per nm² at 3.34 Å", "structure": {"cell_A": [[4.32, 4.32, 0.0], [-4.32, 4.32, 0.0], [0.0, 0.0, 60.48]], "symbols": "Ga Sb Sb Ga Ga Sb Sb Ga Ga Sb Sb Ga Ga Sb Sb Ga Ga Sb Sb Ga Ga Sb Sb Ga Ga Sb Sb Ga Ga Sb Sb Ga La P La P La P La P La P La P La P La P La P La P La P La P La P La P La P La P", "substrate_atoms": 32, "positions_from_the_learned_potential_A": [[-4.31, 4.32, 7.31], [1.84, 4.32, 7.43], [-1.82, 4.32, 7.43], [2.16, 2.16, 9.04], [2.16, 6.48, 9.04], [0.0, 2.15, 10.61], [-0.0, 6.49, 10.61], [-0.0, 0.0, 12.13], [-0.0, 4.32, 12.13], [2.16, 4.32, 13.66], [-2.16, 4.32, 13.66], [2.16, 2.16, 15.18], [2.16, 6.48, 15.18], [-0.0, 2.16, 16.71], [-0.0, 6.48, 16.71], [0.0, 0.0, 18.24], [0.0, 4.32, 18.24], [2.16, 4.32, 19.77], [-2.16, 4.32, 19.77], [2.16, 2.16, 21.29], [-2.16, 2.16, 21.29], [0.0, 2.16, 22.82], [-0.0, 6.48, 22.82], [0.0, 0.0, 24.35], [0.0, 4.32, 24.35], [2.15, 4.32, 25.88], [-2.15, 4.32, 25.84], [-2.1, 6.44, 27.41], [-2.1, 2.19, 27.41], [0.04, 1.88, 28.95], [0.04, 6.76, 28.95], [0.38, 4.32, 29.9], [-2.97, 4.32, 53.11], [-0.81, 2.15, 53.17], [-0.81, 2.15, 50.18], [-2.98, 4.31, 50.2], [-2.97, 4.31, 47.2], [-0.81, 2.14, 47.2], [-0.81, 2.14, 44.18], [-2.97, 4.31, 44.18], [-2.97, 4.31, 41.15], [-0.81, 2.14, 41.15], [-0.81, 2.14, 38.12], [-2.97, 4.31, 38.12], [-2.96, 4.31, 35.14], [-0.81, 2.14, 35.12], [-0.84, 2.12, 32.17], [-2.87, 4.32, 32.23], [1.35, 4.32, 53.11], [-0.81, 6.47, 53.17], [-0.81, 6.47, 50.18], [1.34, 4.31, 50.2], [1.35, 4.31, 47.2], [-0.81, 6.47, 47.2], [-0.81, 6.47, 44.18], [1.35, 4.31, 44.18], [1.35, 4.31, 41.15], [-0.81, 6.47, 41.15], [-0.81, 6.47, 38.12], [1.35, 4.31, 38.12], [1.33, 4.31, 35.17], [-0.81, 6.49, 35.12], [-0.84, 6.51, 32.17], [1.28, 4.32, 32.11]], "relaxed_positions_A": [[-4.31, 4.32, 7.31], [1.84, 4.32, 7.43], [-1.82, 4.32, 7.43], [2.16, 2.16, 9.04], [2.16, 6.48, 9.04], [0.0, 2.15, 10.61], [-0.0, 6.49, 10.61], [0.0, 0.0, 12.13], [0.0, 4.32, 12.13], [2.16, 4.32, 13.66], [-2.16, 4.32, 13.66], [2.16, 2.16, 15.18], [2.16, 6.48, 15.18], [0.0, 2.16, 16.71], [0.0, 6.48, 16.71], [0.0, 0.0, 18.24], [0.0, 4.32, 18.24], [2.16, 4.32, 19.77], [-2.16, 4.32, 19.77], [2.16, 2.16, 21.29], [-2.16, 2.16, 21.29], [0.0, 2.16, 22.82], [0.0, 6.48, 22.82], [0.0, 0.0, 24.35], [0.0, 4.32, 24.35], [2.15, 4.32, 25.88], [-2.15, 4.32, 25.85], [-2.09, 6.45, 27.4], [-2.09, 2.19, 27.4], [0.05, 1.9, 28.96], [0.05, 6.74, 28.96], [0.43, 4.32, 29.89], [-2.98, 4.33, 53.15], [-0.83, 2.16, 53.21], [-0.82, 2.16, 50.22], [-2.99, 4.32, 50.25], [-2.98, 4.31, 47.25], [-0.82, 2.15, 47.25], [-0.82, 2.15, 44.22], [-2.98, 4.31, 44.22], [-2.98, 4.31, 41.19], [-0.82, 2.15, 41.19], [-0.82, 2.15, 38.17], [-2.98, 4.31, 38.17], [-3.0, 4.31, 35.15], [-0.83, 2.13, 35.14], [-0.85, 2.13, 32.17], [-2.87, 4.32, 32.24], [1.34, 4.33, 53.15], [-0.83, 6.48, 53.21], [-0.82, 6.48, 50.22], [1.33, 4.32, 50.25], [1.34, 4.31, 47.25], [-0.82, 6.47, 47.25], [-0.82, 6.47, 44.22], [1.34, 4.31, 44.22], [1.34, 4.31, 41.19], [-0.82, 6.47, 41.19], [-0.82, 6.47, 38.17], [1.34, 4.31, 38.17], [1.31, 4.31, 35.18], [-0.83, 6.5, 35.14], [-0.85, 6.51, 32.17], [1.28, 4.32, 32.12]], "largest_force_eV_per_A": 0.024}, "notes_on_the_results": {"warnings": ["GaSb's bare levels, and so the dipole, are those of its partly filled plane, and may be far from a real surface's. So may the line-up, where the crystals hardly bond.", "r²SCAN all but closes LaP's gap, so its edges are less sure.", "In r²SCAN's narrower gaps the two crystals' bands overlap, so charge that passes between them may make the offsets too small.", "Alone, the slab of GaSb has rearranged, moving an atom of Ga by 1.3 Å. Its bare levels are that slab's, and the work is measured against it."]}, "run_times": ["structure search with the learned potential PET-MAD and D3 (64 atoms): 205 s on 16 vCPUs (AMD EPYC).", "r²SCAN+rVV10 potentials and edges of a bulk crystal in our DFT code, 2 runs (2 atoms): 4 to 5 s each on 16 vCPUs (AMD EPYC).", "HSE06 band edges of a bulk crystal in our DFT code, 2 runs (2 atoms): 6 to 8 s each on 16 vCPUs (AMD EPYC).", "r²SCAN+rVV10 relaxation of a slab in our DFT code, 5 runs (32 to 64 atoms): 67 to 457 s each on 16 vCPUs (Intel Xeon).", "r²SCAN+rVV10 single point of a slab in our DFT code, 5 runs (32 to 64 atoms): 28 to 165 s each on 16 vCPUs (Intel Xeon)."]}